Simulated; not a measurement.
{"material": "P6₃/mmc CuS(0001) on P-3m1 Hf₂N₂S(0001)", "family": "metals on semiconductors and insulators", "design": {"substrate": "Hf2N2S", "film": "CuS", "fit": 1}, "method": "One abrupt interface between two stoichiometric slabs in vacuum, at 0 K, with the film strained to the substrate. Indices are on the axes of each space group's standard setting. Each crystal was relaxed beforehand in r²SCAN+rVV10 in VASP. The learned potential PET-MAD ranked its faces and endings, and with D3 chose the arrangement, and but for magnetic metals and some other magnets set the film's thinning and inner displacements and each slab's far face, which DFT holds as they are. r²SCAN+rVV10 in our DFT code (PAW, 480 eV, dipole correction) relaxed up to 6 Å on each side of the interface, and the same atoms of each slab alone, for up to three pairs of endings. The values are those of the pair whose joined cell has the lowest energy in that DFT, once their unlike far faces are allowed for. The joined cells have the same atoms, and what one far face costs more than another is taken from single points of the same method, on slabs as wide as one repeat of the ending, which have those far faces, as the potential relaxed them, under the same top. Band edges are those of the unstrained bulk crystals in HSE06, plus any spin–orbit shift, lined up by the atoms' potentials in each slab's middle, and followed to the interface along any field there. The spin–orbit shifts of Hf₂N₂S are from r²SCAN in VASP.", "check_against_measurements": {"summary": "The barriers were compared with published measurements on 249 pairs, whatever face was measured and with a pair's two barriers related by its measured gap, and were 0.45 eV off for electrons and 0.53 for holes (root mean square), with the largest misses on wide gaps. Their differences between two substrates under one metal beat predicting none, though for electrons only narrowly without the gaps of over 5 eV, but those between two metals on one substrate didn't: they were 0.44 eV off against 0.38, though 70% of those measured at 0.2 eV or more had the right sign. The works were compared with those of 62 pairs, mostly from liquid drops on ceramics or glass and then raised by 28% (the median by which the solid metals' calculated surface energies exceed their liquids' measured surface tensions), and were 0.76 J/m² too high on average, most of all on nitrides, SiC and diamond, and their differences were worse than predicting none (1.04 against 0.54 J/m²). The dipole is unchecked. Where two metals' barriers were calculated to differ by 0.65 eV or more, the measured difference was typically a third of that, so a ranking of metals is the calculation's, and may not hold in real contacts. The 25 electron barriers that were calculated at 0.6 eV or less, with 1.5 eV or more for holes, were 0.5 eV too low on average. About a fifth of the library was added after this comparison: most of its magnets, ordered alloys and semimetals, every crystal of over 24 atoms, and those with Pr, Nd or a noble gas. Eleven electron barriers with those metals, seven of them Cr's, were then 0.77 eV off, or 0.43 without Cr on BN, which was 2.2 eV too low. Three more were stopped unfinished.", "properties": {"electron barrier": {"bar": "missed, with an error in a change of substrate of 0.63 eV, against a bar of 0.40 and 1.31 for predicting no change", "least_change_taken_as_resolved": "0.65 eV"}, "hole barrier": {"bar": "missed, with an error in a change of substrate of 0.80 eV, against a bar of 0.40 and 1.71 for predicting no change", "least_change_taken_as_resolved": "0.8 eV"}}, "failed": {"a barrier's change between two metals on one substrate": "an error of 0.44 eV, against a bar of 0.40 and 0.38 for predicting no change", "work of separation": "an error in a change of 1.04 J/m², against a bar of 0.45 and 0.54 for predicting no change"}}, "known_limit": "Against measurements of liquid metals on crystals with a gap, this method's works of separation did worse than predicting no change. They are those of ideal, clean faces, and can be many times the measured ones, above all on diamond, SiC and nitrides.", "warnings": ["Nothing tests how far the two crystals would react in time, or whether this interface could be grown. Other faces, endings or oxygen contents can give very different values."], "caution": "Some of these results are doubtful; see the notes after them.", "substrate": {"formula": "Hf2N2S", "space_group": "P-3m1", "lattice_lengths_A": [3.571, 3.571, 6.394], "face": "(0001)", "cells_in_the_ending": 1, "outer_planes_before_relaxing": "N, Hf at 0.4 Å, S at 2.3 Å", "on_the_relaxed_bare_face": "each element's outermost atom lies at a depth of 0.0 Å for N, 0.5 Å for Hf and 2.4 Å for S", "hse06_gap_eV": 1.75, "r2scan_rvv10_gap_without_spin_orbit_coupling_eV": 1.18, "spin_orbit_coupling_included": true, "bare_ionisation_energy_eV": 6.06, "bare_electron_affinity_eV": 4.31}, "film": {"formula": "CuS", "space_group": "P6_3/mmc", "lattice_lengths_A": [3.755, 3.755, 16.253], "face": "(0001)", "cells_in_the_ending": 1, "outer_planes_before_relaxing": "CuS, Cu at 2.3 Å", "on_the_relaxed_bare_face": "each element's outermost atom lies at a depth of 0.0 Å for Cu and 0.4 Å for S", "note": "The lattice lengths are the unstrained crystal's, and the bare levels the strained film's.", "bare_work_function_eV": 4.67}, "fit": "1 cell of CuS(0001) on 1 of Hf₂N₂S(0001), with [2-1-10] along [11-20], in 11.0 Å² and 32 atoms; the film is strained by −4.9% and −4.9% in the plane and +2.4% along its normal", "values": {"electron_barrier_eV": 0.31, "hole_barrier_eV": 1.44, "work_of_separation_J_per_m2": 1.4, "shortest_distance_across_A": 2.01, "interface_dipole_eV": 0.06}, "standard_errors": {}, "definitions": {"electron_barrier_eV": "The substrate's conduction edge less the Fermi level.", "hole_barrier_eV": "The Fermi level less the substrate's valence edge.", "work_of_separation_J_per_m2": "The energy to part the interface into two relaxed slabs, with the film still strained.", "shortest_distance_across_A": "The shortest distance between an atom of the substrate and one of the film.", "interface_dipole_eV": "How far joining raises the film's levels against the substrate's, from where a common vacuum level puts them."}, "search": ["the learned potential PET-MAD, with D3's dispersion, relaxed 32 placings of 2 pairs of endings, and has a work of separation of 1.69 J/m² for this one", "Hf₂N₂S ends, before relaxing and in one cell of its face, in N, Hf at 0.4 Å, S at 2.3 Å", "CuS ends, before relaxing and in one cell of its face, in CuS, Cu at 2.3 Å"], "other_endings": ["in the same DFT with CuS ending in Cu, S at 0.7 Å, S at 2.8 Å, which ranks 0.56 J/m² behind: electron barrier −0.21 eV, hole barrier 1.96 eV, dipole −0.71 eV and work of separation 1.84 J/m², with a bare work function of 3.39 eV for CuS and Cu–N nearest across (its joined cell's furthest atom, of Cu, moved 0.07 Å; less sure, for charge in r²SCAN's own bands and a negative barrier)"], "bonding": "shortest distance across 2.01 Å (Cu–N, the film's atom first); contacts within 1.17 times their covalent radii and 0.7 Å of both atoms' shortest: Cu–N 9.1 per nm² at 2.01 Å, S–Hf 9.1 per nm² at 3.21 Å", "structure": {"cell_A": [[3.571, 0.0, 0.0], [-1.785, 3.092, 0.0], [0.0, 0.0, 53.76]], "symbols": "N Hf S Hf N N Hf S Hf N N Hf S Hf N N Hf S Hf N Cu S S Cu Cu S Cu S S Cu Cu S", "substrate_atoms": 20, "positions_from_the_learned_potential_A": [[-0.0, 2.06, 6.59], [1.78, 1.03, 7.12], [0.0, 0.0, 9.01], [-0.0, 2.06, 10.9], [1.79, 1.03, 11.35], [-0.0, 2.06, 13.07], [1.79, 1.03, 13.51], [0.0, 0.0, 15.41], [-0.0, 2.06, 17.3], [1.79, 1.03, 17.74], [-0.0, 2.06, 19.46], [1.79, 1.03, 19.91], [0.0, 0.0, 21.8], [-0.0, 2.06, 23.69], [1.79, 1.03, 24.14], [-0.0, 2.06, 25.85], [1.78, 1.03, 26.28], [-1.78, 3.09, 28.2], [-0.0, 2.06, 30.06], [1.79, 1.03, 30.52], [-0.0, 2.05, 47.17], [1.78, 3.08, 46.77], [1.78, 3.09, 44.6], [1.78, 1.02, 43.81], [0.03, 2.06, 41.51], [1.81, 1.03, 41.51], [1.81, 1.03, 39.19], [-1.76, 3.09, 38.39], [-1.77, 3.08, 36.3], [0.02, 2.05, 35.5], [1.8, 1.02, 32.48], [0.01, 2.06, 33.27]], "relaxed_positions_A": [[-0.0, 2.06, 6.59], [1.78, 1.03, 7.12], [0.0, 0.0, 9.01], [-0.0, 2.06, 10.9], [1.79, 1.03, 11.35], [0.0, 2.06, 13.07], [1.79, 1.03, 13.51], [0.0, 0.0, 15.41], [0.0, 2.06, 17.3], [1.79, 1.03, 17.74], [0.0, 2.06, 19.46], [1.79, 1.03, 19.91], [0.0, 0.0, 21.8], [0.0, 2.06, 23.69], [1.79, 1.03, 24.14], [0.0, 2.06, 25.85], [1.79, 1.03, 26.3], [-1.78, 3.09, 28.2], [-0.0, 2.06, 30.09], [1.79, 1.03, 30.51], [-0.01, 2.05, 47.21], [1.77, 3.08, 46.81], [1.77, 3.08, 44.64], [1.77, 1.02, 43.85], [0.02, 2.06, 41.55], [1.8, 1.03, 41.55], [1.8, 1.03, 39.23], [-1.77, 3.09, 38.43], [-1.77, 3.09, 36.34], [0.02, 2.06, 35.53], [1.81, 1.02, 32.52], [0.02, 2.05, 33.31]], "largest_force_eV_per_A": 0.01}, "notes_on_the_results": {"warnings": ["The comparison with measurements ranked the pairs of endings by their works of separation less the learned potential's costs of cutting their faces, and wasn't repeated with this ranking."]}, "run_times": ["structure search with the learned potential PET-MAD and D3 (32 atoms): 64 s on 16 vCPUs (AMD EPYC).", "r²SCAN+rVV10 potentials and edges of a bulk crystal in our DFT code (5 atoms): 5 s on 16 vCPUs (AMD EPYC).", "HSE06 band edges of a bulk crystal in our DFT code (5 atoms): 7 s on 16 vCPUs (AMD EPYC).", "r²SCAN+rVV10 relaxation of a slab in our DFT code, 5 runs (12 to 32 atoms): 16 to 167 s each on 16 vCPUs (Intel Xeon).", "r²SCAN+rVV10 single point of a slab in our DFT code, 5 runs (12 to 32 atoms): 16 to 213 s each on 16 vCPUs (Intel Xeon).", "r²SCAN+rVV10 single points of two or three slabs that differ in their far faces, for the ranking, in our DFT code (12 to 24 atoms): 160 s on 16 vCPUs (Intel Xeon).", "HSE06 band edges of Hf₂N₂S, at listed points and over the zone, in our DFT code (5 atoms): 13 s on 16 vCPUs (AMD EPYC)."]}